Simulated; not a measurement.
{"series": "Wet etching by HF₂⁻, with 3 further water molecules: Ge(OH)–SiH₃, with SiH₃ or GeH₃ on the centre", "what_changes": "the number of GeH₃ groups on the centre", "about": "These values are gathered from the members' own records, and the series may have further members that aren't given here. A pair of members is compared in the methods that have both. The methods disagree on it if two put it in opposite orders, each by more than any stated margin, and it's otherwise too close to tell if one is within that margin. Signs are counted likewise. A percentage is null where the mean size is within the margin. Agreement between methods doesn't show that they're right.", "quantities": [{"quantity": "the free-energy barrier at 25 °C, in kJ/mol, as the largest rise from the separate reactants, their complex or an intermediate", "methods_and_checks": ["Each cluster is a free molecule, whose name gives the bond that breaks after a dash, or as atoms 1 and 2 of its SMILES, and one step's rate isn't a film's etch rate. The functionals' values are def2-TZVPD single points by PySCF 2.15.1, in SMD water unless another continuum is named, on B3LYP-D4's structures, which a learned potential proposed, and with B3LYP-D4's vibrations. Any CCSD(T) is Psi4 1.11's DLPNO, with MP2's correction to the basis limit and ωB97M-V's solvation. The separate reactants are the cluster alone, and the etchant with its waters, each at 1 mol/L but for water, which is pure. Every method's barrier is along the path whose top is the lowest found by ωB97M-V, though it may start from a minimum beside that path, and every method's highest free energy is on that same path, which needn't be the lowest by the other methods. These calculations missed their check against measurements. ωB97M-V's barriers are 13 kJ/mol (17%) off on average for molecules in water, and order 49 of 53 clearly different pairs rightly, but its differences are about as far off as the measured ones are large. Against films' etch rates it's 27 kJ/mol (30%) off for Si, Ge and their compounds, and 44 (54%) too low for metals' oxides. It orders only 24 of 35 clear pairs of films rightly, and wrongly makes nitride faster than silica in dilute HF, and Ge slower than Si in H₂O₂."], "members": [{"member": "Ge(SiH₃)₂(OH)–SiH₃", "note": "Direct. Its record lists a doubt.", "ωB97M-V": 157.1, "PBE0-D3(BJ)": 159.6, "r²SCAN-D4": 149.4, "LC-ωPBE-D3(BJ)": 173.0, "ωB97M-V in C-PCM": 163.0}, {"member": "Ge(GeH₃)(SiH₃)(OH)–SiH₃", "note": "Direct. Its record lists a doubt.", "ωB97M-V": 152.5, "PBE0-D3(BJ)": 155.8, "r²SCAN-D4": 148.6, "LC-ωPBE-D3(BJ)": 173.0, "ωB97M-V in C-PCM": 152.8}, {"member": "Ge(GeH₃)₂(OH)–SiH₃", "note": "Direct.", "ωB97M-V": 155.1, "PBE0-D3(BJ)": 151.5, "r²SCAN-D4": 147.1, "LC-ωPBE-D3(BJ)": 171.2, "ωB97M-V in C-PCM": 150.8}], "agreement": {"margin": 4.0, "all methods": {"on_each_member's_sign": {"agree": 3, "disagree": 0}, "on_each_pair's_order": {"agree": 0, "disagree": 0, "too_close_to_tell": 3}}, "PBE0-D3(BJ) against ωB97M-V": {"on_each_member's_sign": {"agree": 3, "disagree": 0}, "on_each_pair's_order": {"agree": 0, "disagree": 0, "too_close_to_tell": 3}, "mean_difference": 0.733, "mean_absolute_difference_as_percent_of_the_mean_size": 2.0, "mean_absolute_difference_in_changes_between_members_as_percent_of_their_mean_size": null}, "r²SCAN-D4 against ωB97M-V": {"on_each_member's_sign": {"agree": 3, "disagree": 0}, "on_each_pair's_order": {"agree": 0, "disagree": 0, "too_close_to_tell": 3}, "mean_difference": -6.53, "mean_absolute_difference_as_percent_of_the_mean_size": 4.2, "mean_absolute_difference_in_changes_between_members_as_percent_of_their_mean_size": null}, "LC-ωPBE-D3(BJ) against ωB97M-V": {"on_each_member's_sign": {"agree": 3, "disagree": 0}, "on_each_pair's_order": {"agree": 0, "disagree": 0, "too_close_to_tell": 3}, "mean_difference": 17.5, "mean_absolute_difference_as_percent_of_the_mean_size": 11.3, "mean_absolute_difference_in_changes_between_members_as_percent_of_their_mean_size": null}, "ωB97M-V in C-PCM against ωB97M-V": {"on_each_member's_sign": {"agree": 3, "disagree": 0}, "on_each_pair's_order": {"agree": 1, "disagree": 0, "too_close_to_tell": 2}, "mean_difference": 0.633, "mean_absolute_difference_as_percent_of_the_mean_size": 2.3, "mean_absolute_difference_in_changes_between_members_as_percent_of_their_mean_size": null}}}, {"quantity": "the path's highest free energy above the separate reactants at 25 °C, in kJ/mol", "methods_and_checks": ["Each cluster is a free molecule, whose name gives the bond that breaks after a dash, or as atoms 1 and 2 of its SMILES, and one step's rate isn't a film's etch rate. The functionals' values are def2-TZVPD single points by PySCF 2.15.1, in SMD water unless another continuum is named, on B3LYP-D4's structures, which a learned potential proposed, and with B3LYP-D4's vibrations. Any CCSD(T) is Psi4 1.11's DLPNO, with MP2's correction to the basis limit and ωB97M-V's solvation. The separate reactants are the cluster alone, and the etchant with its waters, each at 1 mol/L but for water, which is pure. Every method's barrier is along the path whose top is the lowest found by ωB97M-V, though it may start from a minimum beside that path, and every method's highest free energy is on that same path, which needn't be the lowest by the other methods. These calculations missed their check against measurements. ωB97M-V's barriers are 13 kJ/mol (17%) off on average for molecules in water, and order 49 of 53 clearly different pairs rightly, but its differences are about as far off as the measured ones are large. Against films' etch rates it's 27 kJ/mol (30%) off for Si, Ge and their compounds, and 44 (54%) too low for metals' oxides. It orders only 24 of 35 clear pairs of films rightly, and wrongly makes nitride faster than silica in dilute HF, and Ge slower than Si in H₂O₂."], "members": [{"member": "Ge(SiH₃)₂(OH)–SiH₃", "ωB97M-V": 157.1, "PBE0-D3(BJ)": 159.6, "r²SCAN-D4": 149.4, "LC-ωPBE-D3(BJ)": 173.0, "ωB97M-V in C-PCM": 163.0}, {"member": "Ge(GeH₃)(SiH₃)(OH)–SiH₃", "ωB97M-V": 152.5, "PBE0-D3(BJ)": 155.8, "r²SCAN-D4": 148.6, "LC-ωPBE-D3(BJ)": 173.0, "ωB97M-V in C-PCM": 152.8}, {"member": "Ge(GeH₃)₂(OH)–SiH₃", "ωB97M-V": 155.1, "PBE0-D3(BJ)": 151.5, "r²SCAN-D4": 147.1, "LC-ωPBE-D3(BJ)": 171.2, "ωB97M-V in C-PCM": 150.8}], "agreement": {"margin": 4.0, "all methods": {"on_each_member's_sign": {"agree": 3, "disagree": 0}, "on_each_pair's_order": {"agree": 0, "disagree": 0, "too_close_to_tell": 3}}, "PBE0-D3(BJ) against ωB97M-V": {"on_each_member's_sign": {"agree": 3, "disagree": 0}, "on_each_pair's_order": {"agree": 0, "disagree": 0, "too_close_to_tell": 3}, "mean_difference": 0.733, "mean_absolute_difference_as_percent_of_the_mean_size": 2.0, "mean_absolute_difference_in_changes_between_members_as_percent_of_their_mean_size": null}, "r²SCAN-D4 against ωB97M-V": {"on_each_member's_sign": {"agree": 3, "disagree": 0}, "on_each_pair's_order": {"agree": 0, "disagree": 0, "too_close_to_tell": 3}, "mean_difference": -6.53, "mean_absolute_difference_as_percent_of_the_mean_size": 4.2, "mean_absolute_difference_in_changes_between_members_as_percent_of_their_mean_size": null}, "LC-ωPBE-D3(BJ) against ωB97M-V": {"on_each_member's_sign": {"agree": 3, "disagree": 0}, "on_each_pair's_order": {"agree": 0, "disagree": 0, "too_close_to_tell": 3}, "mean_difference": 17.5, "mean_absolute_difference_as_percent_of_the_mean_size": 11.3, "mean_absolute_difference_in_changes_between_members_as_percent_of_their_mean_size": null}, "ωB97M-V in C-PCM against ωB97M-V": {"on_each_member's_sign": {"agree": 3, "disagree": 0}, "on_each_pair's_order": {"agree": 1, "disagree": 0, "too_close_to_tell": 2}, "mean_difference": 0.633, "mean_absolute_difference_as_percent_of_the_mean_size": 2.3, "mean_absolute_difference_in_changes_between_members_as_percent_of_their_mean_size": null}}}]}